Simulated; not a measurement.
{"property": "ideal hydrostatic tensile strength", "host": "Al3Sc", "host_structure": "L1₂", "load": "hydrostatic tension", "series": ["Ideal strengths of L1₂ Al3Sc", "The ideal strength of crystals in hydrostatic tension"], "definition": "The crystal is expanded, with its atoms relaxed and its shape set so that the stress is the same in every direction. The strain is the mean linear one. The x axis is along [1 0 0]. The ideal strength is the first peak of the true stress against the engineering strain, along a path that keeps the cell's periodicity and the symmetry that the load leaves. It is an upper bound for a crystal with no defects, and real ones usually fail far below it.", "method": "r²SCAN, PBEsol and RPBE each relaxed the crystal and followed its own path, in VASP 6.6.1 (a patched build), in a cell of 4 atoms with 2,662 k-points and Methfessel–Paxton smearing of 0.2 eV. All values are from plane waves to 600 eV and the PAW datasets Al and Sc_sv_GW. Stresses were corrected for the basis's Pulay stress. An optimiser of ours relaxed whatever the load's symmetry leaves free, until what was left should change the stress by about 1% or 0.02 GPa, though a point, even the peak, can be some 6% high where the crystal is about to give way. A fall of under 2% or 0.12 GPa isn't counted as a peak. The peak is the highest calculated point, so its strain can be off by half a step, and its stress can be about 2% low. The runs had no spin, and at the highest stress a start from parallel moments found no lower state. r²SCAN's path was tested near its highest stress, and further back if it was unstable there. The test took the phonons by finite displacements (Phonopy), at the 8 wavevectors of a supercell of 32 atoms with 108 k-points, and long waves in every direction from the elastic constants under that stress. It misses instabilities at other wavevectors, and any that has healed by that strain. Wavevectors are in the conventional cell's reciprocal vectors. There is no spin–orbit coupling, zero-point motion or temperature.", "known_errors": "Values of this sort haven't been checked against measurements. In a sample of cases, a finer k-mesh with less smearing moved most peaks by under 1%, but several metals' by up to 7%. Where a curve pauses, the mesh can also decide whether that pause counts as the first peak, and so change the value severalfold. Single points in a second code, our DFT code, on the same structures gave most peak stresses within 2%, and all over 1 GPa within 6%. A metal's first slope is less certain than its peak. ", "peak_stress_GPa": {"r2SCAN": 15.5, "PBEsol": 15.2, "RPBE": 13.4}, "agreement": "The methods span 2.1 GPa, or 14% of their mean size.", "strain_at_the_peak_percent": {"r2SCAN": 14.0, "PBEsol": 16.0, "RPBE": 16.0}, "how_the_path_ends": {"r2SCAN, PBEsol and RPBE": "The stress passes through a smooth peak."}, "earlier_instability": "In r²SCAN the path becomes unstable at about 11.1% strain and 14.9 GPa, which is 97% of its highest stress, by a soft phonon at q = (0.5, 0.5, 0.5). Beyond that the crystal would leave this path. It may fail there, or turn into a less symmetric form that carries more, which wasn't followed.", "peak_stress_over_three_times_the_bulk_modulus_r2SCAN": 0.055, "unstrained_crystal": {"space_group": "Pm-3m (221)", "conventional_cell_to_which_the_indices_refer": {"r2SCAN": {"a_ang": 4.083}, "PBEsol": {"a_ang": 4.073}, "RPBE": {"a_ang": 4.136}}, "three_times_the_bulk_modulus_from_the_elastic_constants_r2SCAN_GPa": 284, "the_same_from_a_parabola_through_the_path's_first_three_points_r2SCAN_GPa": 282, "structure_r2SCAN": {"cell_ang": [[4.083, 0.0, 0.0], [0.0, 4.083, 0.0], [0.0, 0.0, 4.083]], "atoms_ang": ["Al 0.000 2.041 2.041", "Al 2.041 0.000 2.041", "Al 2.041 2.041 0.000", "Sc 0.000 0.000 0.000"]}}, "path_r2SCAN": {"columns": ["strain_percent", "stress_GPa", "energy_meV_per_atom", "volume_change_percent", "the_Al–Al_bond_that_stretches_most_ang"], "rows": ["0.0 | 0.0 | 0.0 | 0.0 | 2.887", "0.8 | 2.15 | 2.8 | 2.4 | 2.91", "2.0 | 4.97 | 17.0 | 6.1 | 2.945", "4.0 | 8.73 | 64.1 | 12.5 | 3.002", "6.0 | 11.5 | 135.7 | 19.1 | 3.06", "8.0 | 13.4 | 227.0 | 26.0 | 3.118", "10.0 | 14.6 | 333.5 | 33.1 | 3.176", "12.0 | 15.2 | 451.0 | 40.5 | 3.233", "14.0 | 15.5 | 576.2 | 48.2 | 3.291", "16.0 | 15.5 | 706.7 | 56.1 | 3.349", "18.0 | 15.3 | 840.8 | 64.3 | 3.407", "20.0 | 14.9 | 977.0 | 72.8 | 3.464"]}, "tests_of_stability_r2SCAN": {"columns": ["strain_percent", "lowest_phonon", "stiffness_of_the_softest_long_wave_GPa"], "rows": ["8.0 | 2.83 THz at q = (0.5, 0.5, 0.5) | 28.2", "10.0 | 1.90 THz at q = (0.5, 0.5, 0.5) | 17.2", "12.0 | 1.72i THz at q = (0.5, 0.5, 0.5) | 7.6"]}, "path_PBEsol_strain_percent_and_stress_GPa": "0.0 -0.02; 0.8 2.07; 2.0 4.82; 4.0 8.45; 6.0 11.1; 8.0 12.9; 10.0 14.1; 12.0 14.8; 14.0 15.1; 16.0 15.2; 18.0 15.0; 20.0 14.7", "path_RPBE_strain_percent_and_stress_GPa": "0.0 0.0; 0.8 1.89; 2.0 4.35; 4.0 7.6; 6.0 9.94; 8.0 11.5; 10.0 12.5; 12.0 13.1; 14.0 13.4; 16.0 13.4; 18.0 13.3; 20.0 13.0", "at_the_highest_stress_r2SCAN": {"space_group": "Pm-3m (221)", "stresses_xx_yy_zz_yz_xz_xy_GPa_tension_positive": [15.5, 15.5, 15.5, 0.0, 0.0, 0.0], "bonds_in_the_cell_with_their_lengths_unstrained_and_here_ang": ["12 Al–Al: 2.89 to 3.29", "12 Al–Sc: 2.89 to 3.29"], "structure": {"cell_ang": [[4.654, 0.0, 0.0], [0.0, 4.654, 0.0], [0.0, 0.0, 4.654]], "atoms_ang": ["Al 0.000 2.327 2.327", "Al 2.327 0.000 2.327", "Al 2.327 2.327 0.000", "Sc 0.000 0.000 0.000"]}}, "run_times": ["r²SCAN relaxation of the crystal, in VASP (4 atoms): 341 s on 16 vCPUs (AMD EPYC).", "r²SCAN relaxations along the path, in VASP (4 atoms): 492 s on 16 vCPUs (AMD EPYC).", "r²SCAN single point at the peak, and a trial of moments, in VASP (4 atoms): 136 s on 16 vCPUs (Intel Xeon).", "r²SCAN phonons and stiffness of the unstrained crystal, in VASP (32 atoms): 1,133 s on 32 vCPUs (AMD EPYC).", "r²SCAN phonons and stiffness of the strained crystal, in VASP, 3 runs (32 atoms): 1,114 to 1,489 s each on 32 vCPUs (AMD EPYC, Intel Xeon).", "PBEsol relaxation of the crystal, in VASP (4 atoms): 27 s on 16 vCPUs (AMD EPYC).", "PBEsol relaxations along the path, in VASP (4 atoms): 156 s on 16 vCPUs (AMD EPYC).", "RPBE relaxation of the crystal, in VASP (4 atoms): 42 s on 16 vCPUs (Intel Xeon).", "RPBE relaxations along the path, in VASP (4 atoms): 163 s on 16 vCPUs (Intel Xeon)."]}